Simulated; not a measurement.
{"formula": "Bi6MgO7(PO4)2", "space_group": "C2", "property": "elastic stiffness", "method": {"name": "r²SCAN, from the stresses under strains of about 1% with the atoms relaxed, at 0 K", "program": "dft", "known_error": "In our tests of r²SCAN on semiconductors and insulators without moments, the bulk modulus was typically 6% from the measured one (167 crystals), and the shear modulus 4%, mostly too high (57)."}, "notes": ["The constants are the independent ones, in Voigt's notation, with x along a and y in the plane of a and b.", "The first three moduli are a polycrystal's, as Hill's means of Reuss's and Voigt's bounds, and they give the sound speeds and the Debye temperature. The hydrostatic bulk modulus is a single crystal's, in the limit of zero pressure. The minimum conductivity is Cahill's estimate of what vibrations alone would carry in the same solid fully disordered, at high temperature, and isn't the crystal's.", "An elastically stable crystal can still have unstable vibrations.", "The values leave out spin–orbit coupling.", "The remaining notes are on the crystal's structure and ground state.", "With spin–orbit coupling a gap in r²SCAN is usually too narrow, so it needn't be nearer the real one than the gap without."], "caution": "The crystal's structure or ground state is in some doubt; see the notes after the results.", "values": {"bulk_modulus_GPa": 54.3, "shear_modulus_GPa": 28.3, "young_modulus_GPa": 72.3, "poisson_ratio": 0.28, "elastically_stable": true, "elastic_constants_GPa": {"C11": 102, "C12": 27.5, "C13": 35.9, "C22": 107, "C23": 28.1, "C33": 110, "C44": 17.2, "C55": 33.7, "C66": 27.5, "C15": -13.8, "C25": -3.4, "C35": -12.8, "C46": 7.8}, "density_g_per_cm3": 7.58, "hydrostatic_bulk_modulus_GPa": 52.8, "bulk_modulus_bounds_GPa": [52.8, 55.8], "shear_modulus_bounds_GPa": [25.7, 30.9], "universal_anisotropy_index": 1.1, "bulk_over_shear_modulus": 1.92, "young_moduli_along_x_y_z_GPa": [84.3, 96.3, 91.9], "linear_compressibilities_along_x_y_z_per_TPa": [6.79, 6.2, 5.96], "longitudinal_sound_speed_km_per_s": 3.48, "transverse_sound_speed_km_per_s": 1.93, "mean_sound_speed_km_per_s": 2.15, "debye_temperature_K": 263, "minimum_lattice_thermal_conductivity_W_per_m_K": 0.69}, "structure": {"cell": {"a": 15.386, "b": 5.468, "c": 16.961, "beta": 104.05}, "sites": [["Bi", "4c", 0.0273, 0, 0.7416], ["Bi", "4c", 0.0306, 0.4316, 0.407], ["Bi", "4c", 0.068, 0.433, 0.9214], ["Bi", "4c", 0.0977, 0.9321, 0.0868], ["Bi", "4c", 0.1474, 0.4662, 0.2397], ["Bi", "4c", 0.21, 0.9065, 0.3896], ["Mg", "4c", 0.1831, 0.4687, 0.7588], ["P", "4c", 0.1374, 0.8426, 0.5857], ["P", "4c", 0.2133, 0.959, 0.893], ["O", "2a", 0, 0.2075, 0], ["O", "2a", 0, 0.713, 0], ["O", "4c", 0.0213, 0.1712, 0.1601], ["O", "4c", 0.0371, 0.6647, 0.1598], ["O", "4c", 0.0403, 0.8199, 0.5969], ["O", "4c", 0.0623, 0.363, 0.7053], ["O", "4c", 0.0957, 0.1501, 0.3394], ["O", "4c", 0.1031, 0.6349, 0.3404], ["O", "4c", 0.1486, 0.6929, 0.5117], ["O", "4c", 0.1611, 0.1106, 0.5778], ["O", "4c", 0.1718, 0.9642, 0.9659], ["O", "4c", 0.1695, 0.1724, 0.835], ["O", "4c", 0.1836, 0.4923, 0.0872], ["O", "4c", 0.189, 0.7166, 0.8448], ["O", "4c", 0.2081, 0.83, 0.262], ["O", "4c", 0.2003, 0.7231, 0.6633]], "relaxed_in": "r²SCAN", "starting_structure": "a guess, made by putting other elements into another crystal's structure, and relaxing or resizing it with learned potentials"}, "ground_state": {"method": "r²SCAN", "program": "dft", "energy_above_hull_meV_per_atom": 0, "magnetic_order": "none"}, "notes_on_the_results": {"notes": ["The remaining notes are on the crystal's structure and ground state.", "The ground state's band edges weren't searched for again with spin–orbit coupling, so its gap with that may be too wide.", "Without spin–orbit coupling, a wide gap in r²SCAN of an oxide of Bi is typically within about 10% of the measured edge of absorption."]}, "run_times": {"this_property": ["r²SCAN relaxation in a fixed cell for the elastic constants, 9 runs (48 atoms, 36 k-points): from 21 s (1 step) to 6.1 min (8 steps) on 16 vCPUs, summing to 29 min."]}}